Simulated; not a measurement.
{"formula": "Ti6InAl5", "space_group": "Immm", "property": "magnetic ground state among collinear orders", "method": {"name": "r²SCAN", "program": "dft", "known_error": "On metals with no moment on V to Ni or in an f shell in our tests, it told rightly whether a magnet has a net moment or is an antiferromagnet in 4 of 7, gave moments to 7 of 18 that have no magnetic order, and made weak magnets' moments several times too large. Its competing phases and elements may have used any of our builds. Put on one zero, their energies agreed within 0.13 meV per atom in nine of ten, but about one magnetic run in fifty ended in another state."}, "notes": ["The moments are spins alone, and a site's is that within a sphere whose radius is about 0.4 of its atom's shortest bond.", "A label such as Ti1 counts that element's sites, in the structure's order."], "caution": "Some of these results are doubtful; see the notes after them.", "values": {"magnetic_order": "antiferromagnetic", "kind_of_order_is_decided_in_this_method": false, "net_moment_μB_per_formula_unit": 0.0, "site_moments_μB": {"Ti1": [0.3, -0.3], "Ti2": [0.32, -0.32]}, "list_of_orders": [{"order": "the ground state's order (spins opposed in all of the Ti2–Ti2 pairs at 2.81 Å, all of the Ti1–Ti2 pairs at 2.85 Å and all of the Ti2–Ti2 pairs at 3.96 Å)", "energy_meV_per_magnetic_atom": -1.1}, {"order": "spins opposed in all of the Ti2–Ti2 pairs at 2.81 Å and all at 3.96 Å (0.3 μB on only 2/3 of the Ti)", "energy_meV_per_magnetic_atom": -0.9}, {"order": "spins opposed in none of the Ti2–Ti2 pairs at 2.81 Å, all of the Ti1–Ti2 pairs at 2.85 Å and all of the Ti2–Ti2 pairs at 3.96 Å", "energy_meV_per_magnetic_atom": -0.8}, {"order": "no moments", "energy_meV_per_magnetic_atom": 0}]}, "structure": {"cell": {"a": 4.01, "b": 8.248, "c": 12.012}, "sites": [["Ti", "4g", 0, 0.2634, 0], ["Ti", "8l", 0, 0.241, 0.3316], ["In", "2b", 0, 0.5, 0.5], ["Al", "2c", 0.5, 0.5, 0], ["Al", "4i", 0, 0, 0.1686], ["Al", "4j", 0.5, 0, 0.3305]], "relaxed_in": "r²SCAN", "starting_structure": "a guess, made by putting other elements into another crystal's structure, and relaxing or resizing it with learned potentials"}, "ground_state": {"method": "r²SCAN", "program": "dft", "energy_above_hull_meV_per_atom": 5}, "notes_on_the_results": {"notes": ["By their coarse meshes of k-points, the list's energies can be several meV off.", "The magnetic order is undecided, since the lowest states are too close to rank with confidence. The values are for one of them. Spins are opposed in all of the Ti2–Ti2 pairs at 2.81 Å and in all of the Ti1–Ti2 pairs at 2.85 Å. The spins form alternating (110) layers, 1.8 Å apart. Only some starts reach its moments, and DFT often gives such a metal moments that the real one lacks, so this one's may not be real.", "This is the lowest state found from 19 collinear starts. The list's distances and energies, per Ti, are from rougher runs with fewer k-points, on the structure relaxed from parallel spins. With the two compared states relaxed and with the full k-points, this state lies 0.7 meV per Ti below the state without moments. The list leaves out further states, from −0.8 up."]}}